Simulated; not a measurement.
{"series": "Selective deposition: RuO₄ [ruthenium tetroxide] on a layer of Hhfac [hexafluoroacetylacetone (enol)] on each surface", "what_changes": "the surface", "about": "These values are gathered from the members' own records, and the series may have further members that aren't given here. A pair of members is compared in the methods that have both. The methods disagree on it if two put it in opposite orders, each by more than any stated margin, and it's otherwise too close to tell if one is within that margin. Signs are counted likewise. A percentage is null where the mean size is within the margin. Agreement between methods doesn't show that they're right.", "quantities": [{"quantity": "the whole precursor's adsorption energy on the full layer, in eV", "methods_and_checks": ["Plane-wave PAW DFT on slabs in the DFT code. Learned potentials proposed the structures, r²SCAN+rVV10 converged them, and any other method is a single point on those. Energies have no zero-point terms. Each member has the fastest of its searched reactions, by transition-state theory at 250 °C and 10 Pa, so the sort can change along the series. A product can fall back until its by-product leaves, or until a further step uses it up, which is assumed to take a second. An H atom that splits off an arriving molecule on a metal is assumed not to return. The layer is one packing in a small periodic cell, on an ideal slab, and a missing molecule repeats in every cell. A real layer has a range of gaps, and boundaries and dirt, and can spread aside to make room. A co-reactant can also change it, as by hydrolysing a silane's remaining ligands. So these numbers don't say whether a real film grows. No barrier in a layer has been checked against a measurement. Forty cases on layers were searched again, from another seed and with twice the effort. In r²SCAN+rVV10, 76 bound states moved by 0.06 eV on average (5% of the binding), and three were lower by 0.2 to 0.9 eV. 126 reactions' tops moved by 0.15 eV (13% of their mean distance from the gas's level): 12 were lower by 0.2 to 1.3 eV, and 14 higher by 0.2 to 1.0. So the fastest rate at 250 °C moved over a hundredfold on 17 of 75 faces. Both searches share their potentials and their rules for sites, and can miss the same path. These are calculated steps on ideal slabs, and no forecast of whether or where a film grows, even where the methods agree. A rule that we built on such steps called 22 of 50 published cases of selective deposition rightly (44%), where always saying “no selectivity” gets 25."], "members": [{"member": "amorphous Si₃N₄ with 4.3 NH₂ and 4.3 NH per nm²", "r²SCAN+rVV10": -0.49, "rev-vdW-DF2": -0.35, "optB88-vdW": -0.56, "HSE06-D3(BJ)": -0.37}, {"member": "bare Cu(111)", "r²SCAN+rVV10": -3.74, "rev-vdW-DF2": -2.46, "optB88-vdW": -2.66}]}, {"quantity": "the energy of the fastest reaction's top on the full layer, from the reactants, in eV", "methods_and_checks": ["Plane-wave PAW DFT on slabs in the DFT code. Learned potentials proposed the structures, r²SCAN+rVV10 converged them, and any other method is a single point on those. Energies have no zero-point terms. Each member has the fastest of its searched reactions, by transition-state theory at 250 °C and 10 Pa, so the sort can change along the series. A product can fall back until its by-product leaves, or until a further step uses it up, which is assumed to take a second. An H atom that splits off an arriving molecule on a metal is assumed not to return. The layer is one packing in a small periodic cell, on an ideal slab, and a missing molecule repeats in every cell. A real layer has a range of gaps, and boundaries and dirt, and can spread aside to make room. A co-reactant can also change it, as by hydrolysing a silane's remaining ligands. So these numbers don't say whether a real film grows. No barrier in a layer has been checked against a measurement. Forty cases on layers were searched again, from another seed and with twice the effort. In r²SCAN+rVV10, 76 bound states moved by 0.06 eV on average (5% of the binding), and three were lower by 0.2 to 0.9 eV. 126 reactions' tops moved by 0.15 eV (13% of their mean distance from the gas's level): 12 were lower by 0.2 to 1.3 eV, and 14 higher by 0.2 to 1.0. So the fastest rate at 250 °C moved over a hundredfold on 17 of 75 faces. Both searches share their potentials and their rules for sites, and can miss the same path. These are calculated steps on ideal slabs, and no forecast of whether or where a film grows, even where the methods agree. A rule that we built on such steps called 22 of 50 published cases of selective deposition rightly (44%), where always saying “no selectivity” gets 25."], "members": [{"member": "amorphous Si₃N₄ with 4.3 NH₂ and 4.3 NH per nm²", "note": "[C₅HF₆O₂]* + RuO₄ → [C₅HF₆O₂]O₂RuO₂*, where the inhibitor's group is in square brackets.", "r²SCAN+rVV10": 0.02, "rev-vdW-DF2": 0.12, "optB88-vdW": -0.03, "HSE06-D3(BJ)": 0.08}, {"member": "bare Cu(111)", "note": "RuO₄ → RuO₃* + O*. Somewhere on its path inhibitors have moved across the face, with no barrier calculated for that.", "r²SCAN+rVV10": -2.79, "rev-vdW-DF2": -1.43, "optB88-vdW": -1.61}, {"member": "bare TiN(100)", "note": "[C₅HF₆O₂]* + RuO₄ → [C₅HF₆O₂]O₂RuO₂*, where the inhibitor's group is in square brackets.", "r²SCAN+rVV10": -0.37, "rev-vdW-DF2": 0.27, "optB88-vdW": 0.05}]}, {"quantity": "the whole precursor's adsorption energy on the layer with one molecule missing, in eV", "methods_and_checks": ["Plane-wave PAW DFT on slabs in the DFT code. Learned potentials proposed the structures, r²SCAN+rVV10 converged them, and any other method is a single point on those. Energies have no zero-point terms. Each member has the fastest of its searched reactions, by transition-state theory at 250 °C and 10 Pa, so the sort can change along the series. A product can fall back until its by-product leaves, or until a further step uses it up, which is assumed to take a second. An H atom that splits off an arriving molecule on a metal is assumed not to return. The layer is one packing in a small periodic cell, on an ideal slab, and a missing molecule repeats in every cell. A real layer has a range of gaps, and boundaries and dirt, and can spread aside to make room. A co-reactant can also change it, as by hydrolysing a silane's remaining ligands. So these numbers don't say whether a real film grows. No barrier in a layer has been checked against a measurement. Forty cases on layers were searched again, from another seed and with twice the effort. In r²SCAN+rVV10, 76 bound states moved by 0.06 eV on average (5% of the binding), and three were lower by 0.2 to 0.9 eV. 126 reactions' tops moved by 0.15 eV (13% of their mean distance from the gas's level): 12 were lower by 0.2 to 1.3 eV, and 14 higher by 0.2 to 1.0. So the fastest rate at 250 °C moved over a hundredfold on 17 of 75 faces. Both searches share their potentials and their rules for sites, and can miss the same path. These are calculated steps on ideal slabs, and no forecast of whether or where a film grows, even where the methods agree. A rule that we built on such steps called 22 of 50 published cases of selective deposition rightly (44%), where always saying “no selectivity” gets 25."], "members": [{"member": "amorphous Si₃N₄ with 4.3 NH₂ and 4.3 NH per nm²", "r²SCAN+rVV10": -0.79, "rev-vdW-DF2": -0.64, "optB88-vdW": -0.86, "HSE06-D3(BJ)": -0.65}, {"member": "bare Cu(111)", "r²SCAN+rVV10": -3.76, "rev-vdW-DF2": -2.63, "optB88-vdW": -2.82}, {"member": "bare TiN(100)", "r²SCAN+rVV10": -7.7, "rev-vdW-DF2": -6.21, "optB88-vdW": -6.69}]}, {"quantity": "the energy of the fastest reaction's top on the layer with one molecule missing, from the reactants, in eV", "methods_and_checks": ["Plane-wave PAW DFT on slabs in the DFT code. Learned potentials proposed the structures, r²SCAN+rVV10 converged them, and any other method is a single point on those. Energies have no zero-point terms. Each member has the fastest of its searched reactions, by transition-state theory at 250 °C and 10 Pa, so the sort can change along the series. A product can fall back until its by-product leaves, or until a further step uses it up, which is assumed to take a second. An H atom that splits off an arriving molecule on a metal is assumed not to return. The layer is one packing in a small periodic cell, on an ideal slab, and a missing molecule repeats in every cell. A real layer has a range of gaps, and boundaries and dirt, and can spread aside to make room. A co-reactant can also change it, as by hydrolysing a silane's remaining ligands. So these numbers don't say whether a real film grows. No barrier in a layer has been checked against a measurement. Forty cases on layers were searched again, from another seed and with twice the effort. In r²SCAN+rVV10, 76 bound states moved by 0.06 eV on average (5% of the binding), and three were lower by 0.2 to 0.9 eV. 126 reactions' tops moved by 0.15 eV (13% of their mean distance from the gas's level): 12 were lower by 0.2 to 1.3 eV, and 14 higher by 0.2 to 1.0. So the fastest rate at 250 °C moved over a hundredfold on 17 of 75 faces. Both searches share their potentials and their rules for sites, and can miss the same path. These are calculated steps on ideal slabs, and no forecast of whether or where a film grows, even where the methods agree. A rule that we built on such steps called 22 of 50 published cases of selective deposition rightly (44%), where always saying “no selectivity” gets 25."], "members": [{"member": "amorphous Si₃N₄ with 4.3 NH₂ and 4.3 NH per nm²", "note": "[C₅HF₆O₂]* + RuO₄ → [C₅HF₆O₂]O₂RuO₂*, where the inhibitor's group is in square brackets.", "r²SCAN+rVV10": -0.08, "rev-vdW-DF2": 0.02, "optB88-vdW": -0.08, "HSE06-D3(BJ)": 0.03}, {"member": "bare Cu(111)", "note": "RuO₄ → RuO₃* + O*. Somewhere on its path inhibitors have moved across the face, with no barrier calculated for that.", "r²SCAN+rVV10": -3.07, "rev-vdW-DF2": -2.01, "optB88-vdW": -2.16}, {"member": "bare TiN(100)", "note": "No further reaction was searched, since in the learned potential the precursor reacts freely with the face itself. The products of scission of its Ru–O bond didn't keep their bonds as DFT relaxed them."}]}]}